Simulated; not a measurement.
{"property": "binding of a point defect to a dislocation", "host": "Ag", "host_structure": "fcc", "dislocation": "1/2⟨110⟩ edge dislocation", "burgers_vector": "1/2⟨110⟩, 2.87 Å long", "line": "⟨112⟩", "glide_plane": "{111}", "defect": "Mg in place of Ag", "series": ["Substitutes for Ag, and its vacancy, at the 1/2⟨110⟩ edge dislocation in Ag, by defect", "Mg in place of Ag at the dislocations of Ag, by dislocation", "Substitutional Mg at the 1/2⟨110⟩ edge dislocation in fcc elements, by host"], "definition": "The defect's energy in the perfect crystal less that at its best place found at the core, each over the same cell without it, so that a positive value means attraction. The defect is defined by the atoms added and removed, and may take any shape.", "cell": "A periodic cell of 744 atoms, 9.9 Å long along the line, has two straight dislocations of opposite sign. Each lies 25 Å from the nearest other, and the cell was strained to cancel its mean normal stresses across the line, which leaves shear stresses of up to 0.5 GPa. Like dislocations repeat every 45 Å on a glide plane, which makes a split or spread core narrower than a lone one. One dislocation takes the defect.", "method": "Plane-wave PAW DFT in our DFT code, at 0 K, with no vibrations or spin–orbit coupling. Every run has a cutoff of 330 eV (the middle of its fade, and below the program's default for many elements), with our DFT code's larger frozen core for Ag, and Gaussian smearing of 0.25 eV. PBEsol relaxed the structures, at its own lattice. The values in r²SCAN and RPBE are single points on those, scaled to each one's own volume. Each supercell's energy follows our DFT code's search for lower electronic states, magnetic ones included. The reference is a perfect supercell of 288 atoms with the same length along the line. Forces are under 0.02 eV/Å, with the atoms over 11 Å across the line from the defect held, on a 1×1×2 k-mesh that is shifted by a quarter step. Half-shifted meshes of 2×2×6 and 3×3×6 in the two cells, run from the same moments with no new search, change PBEsol's binding by +0.01 eV, which is added to each method's value. They also decide between places within 0.08 eV.", "search": "At the core the learned potential PET-MAD made 39 relaxations, from unlike sites and from random leaps. DFT relaxed 6 structures: the lowest of those and some sites picked for their strain or bonding. The perfect crystal was searched likewise, with 1 in DFT.", "known_errors": "This kind of calculation narrowly missed its check against measurements. r²SCAN gave 9 of 13 bindings within a factor of 1.5 (median error 18%), while H in Al, N in Fe, O in Ta and Ag in Al were 36 to 70% too weak. Differences between like cases had 13 of 16 signs right, but a median error of 53%, where 50% was allowed. That covers only the hosts Al, Fe, Ni, Cu, Ag, Ta and W. In a test with embedded-atom potentials, this cell bound a vacancy 16% more strongly in Al and 26% more strongly in Cu than a cell over twice as wide. In 5 DFT repeats, a line at least half as long again changed the binding by 0.015 eV (3%) on average. In 11 random cases, a search twice as wide and from another seed changed none by over 0.03 eV (3%). On nine bindings in Al, Cu, Mo and W, eight of them in smaller cells, r²SCAN in VASP differed by 0.012 eV (2%) on average, and by at most 0.035 eV (9%). On 27 in Al, Nb and Ta it differed by 0.029 eV (4%) on average, and most for Fe, whose moments differed too: by 0.12 eV (14%) in Ta, and by 0.23 eV in Nb, where our DFT code found no binding. In 58 tests of r²SCAN, PBEsol and RPBE on small cells, these settings gave forces within 0.5% of those at 600 eV with the default cores.", "binding_energy_eV": {"PBEsol": 0.06, "r²SCAN": 0.05, "RPBE": 0.04}, "agreement": "All find attraction. They span 0.02 eV, or 40% of their mean size.", "by_place": {"about": "PBEsol's binding at each unlike place that it relaxed, on the relaxations' mesh, plus the finer meshes' change of the best place's binding. So the other rows can be 0.1 eV off.", "columns": ["x from the core's middle (Å)", "y", "the clean site's volume (% over the crystal's)", "nearest atoms", "binding (eV)"], "rows": [[-4.5, 1.5, 5.6, "13 Ag at 2.78–3.46 Å", 0.06], [-3.0, 1.5, 4.8, "12 Ag at 2.78–3.10 Å", 0.06], [-6.1, 1.5, 5.7, "13 Ag at 2.78–3.32 Å", 0.06], [18.1, -0.4, 0.0, "12 Ag at 2.85–2.88 Å", -0.01, "between the dislocations"], [-5.4, -0.9, -2.0, "11 Ag at 2.72–2.92 Å", -0.02], [-5.5, -3.2, -2.1, "12 Ag at 2.78–2.91 Å", -0.03]]}, "structures_in_PBEsol": {"about": "Of the main states. Atoms are given in Å from the guest, with z along the line, and at the core y normal to {111}. The crystal's nearest neighbours are 2.87 Å apart. A Löwdin charge depends on its basis, and suits only a comparison of the two places.", "clean_core": {"atoms_unlike_the_crystal's_by_common_neighbour_analysis_in_4.96_ang_of_line": {"hcp": 12, "other": 9}}, "at_the_core": {"ang_from_the_core's_middle": 4.8, "side": "away from the extra half-plane (stretched)", "clean_site's_Voronoi_volume_percent_over_the_crystal's": 5.6, "nearest_atoms": "13 Ag at 2.78–3.46 Å", "ang_off_its_site": 0.01, "host_atoms_that_moved_over_0.3_bonds": 0, "Lowdin_charge_e": 0.93, "moment_added_to_the_cell_muB": 0.0, "atoms": ["Mg 0.00 0.00 0.00", "Ag 0.46 -2.39 -1.36", "Ag -0.91 -2.38 1.21", "Ag -1.48 2.33 0.67", "Ag 1.55 2.28 0.71", "Ag -1.56 0.04 2.43", "Ag 1.53 0.00 -2.46", "Ag 0.03 2.29 -1.79", "Ag 1.56 0.00 2.53", "Ag -1.56 0.04 -2.56", "Ag 3.08 0.00 0.05", "Ag -3.10 0.10 -0.11", "Ag 1.82 -2.37 1.07", "Ag -2.26 -2.33 -1.20", "Ag 0.03 2.29 3.16", "Ag 3.06 2.27 -1.76", "Ag 3.19 -2.35 -1.46", "Ag -2.98 2.38 -1.84"]}, "in_the_perfect_crystal": {"nearest_atoms": "12 Ag at 2.87 Å", "ang_off_its_site": 0.0, "host_atoms_that_moved_over_0.3_bonds": 0, "Lowdin_charge_e": 0.94, "moment_added_to_the_cell_muB": 0.0, "atoms": ["Mg 0.00 0.00 0.00", "Ag -1.44 0.00 -2.48", "Ag 1.44 0.00 2.48", "Ag 1.44 0.00 -2.48", "Ag -1.44 0.00 2.48", "Ag 1.44 2.34 0.83", "Ag -1.44 2.34 0.83", "Ag -1.43 -2.34 -0.83", "Ag 1.44 -2.34 -0.83", "Ag -2.87 0.00 0.00", "Ag 2.87 0.00 0.00", "Ag 0.00 2.34 -1.66", "Ag 0.00 -2.34 1.66", "Ag 0.00 2.34 3.30", "Ag 0.00 -2.34 -3.30", "Ag 2.87 2.34 -1.65", "Ag -2.87 -2.34 1.65", "Ag -2.87 2.34 -1.65", "Ag 2.87 -2.34 1.65"]}}, "run_times": ["PBEsol relaxation of the host alone in the dipole's cell, with a search for lower electronic states, in our DFT code (744 atoms): 207 s on one H200.", "a search of a defect's sites and shapes, with the learned potential PET-MAD, 2 runs (288 to 744 atoms): 100 to 152 s each on 16 vCPUs (AMD EPYC).", "PBEsol relaxation of the defect in the dipole's cell, with a search for lower electronic states, in our DFT code, 6 runs (744 atoms): 236 to 247 s each on one H100.", "PBEsol single point of the host alone in the dipole's cell, on a finer mesh, in our DFT code (744 atoms): 96 s on one H200.", "PBEsol single point of the defect in the dipole's cell, on a finer mesh, in our DFT code, 3 runs (744 atoms): 241 to 242 s each on one H100.", "r²SCAN single point of the defect in the dipole's cell, with a search for lower electronic states, in our DFT code (744 atoms): 338 s on one H100.", "r²SCAN single point of the host alone in the dipole's cell, with a search for lower electronic states, in our DFT code (744 atoms): 300 s on one H100.", "RPBE single point of the defect in the dipole's cell, with a search for lower electronic states, in our DFT code (744 atoms): 236 s on one H100.", "RPBE single point of the host alone in the dipole's cell, with a search for lower electronic states, in our DFT code (744 atoms): 197 s on one H200.", "PBEsol relaxation of the host alone in the perfect supercell, with a search for lower electronic states, in our DFT code (288 atoms): 394 s on 32 vCPUs (AMD EPYC).", "PBEsol relaxation of the defect in the perfect supercell, with a search for lower electronic states, in our DFT code (288 atoms): 32 s on one H100.", "PBEsol single point of the host alone in the perfect supercell, on a finer mesh, in our DFT code (288 atoms): 27 s on one H200.", "PBEsol single point of the defect in the perfect supercell, on a finer mesh, in our DFT code (288 atoms): 32 s on one H100.", "r²SCAN single point of the defect in the perfect supercell, with a search for lower electronic states, in our DFT code (288 atoms): 43 s on one H100.", "r²SCAN single point of the host alone in the perfect supercell, with a search for lower electronic states, in our DFT code (288 atoms): 821 s on 32 vCPUs (AMD EPYC).", "RPBE single point of the defect in the perfect supercell, with a search for lower electronic states, in our DFT code (288 atoms): 30 s on one H100.", "RPBE single point of the host alone in the perfect supercell, with a search for lower electronic states, in our DFT code (288 atoms): 510 s on 32 vCPUs (AMD EPYC)."]}